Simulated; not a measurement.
{"property": "segregation of a dopant, solute or vacancy to a planar fault", "host": "SiC", "host_structure": "zinc-blende", "fault": "intrinsic stacking fault on (1 1 1)", "guest": "Se on a site of Si, neutral", "series": ["Guests on sites of Si at the intrinsic stacking fault on (1 1 1) in zinc-blende SiC"], "definition": "A segregation energy is that of the cell with the guest at a site, less that with it at the reference, 12.9 Å from the fault's middle. A negative one means that the fault binds the guest. The record is for this charge alone, which needn't be the stable one.", "method": "r²SCAN in VASP 6.6.1, with plane waves and PAW, in a fixed periodic cell of 264 sites, in which the faults lie 28 Å apart and the guest 10.7 Å from its images. The learned potential PET-MAD, which knows no charge, relaxed 24 starts, with the guest or its neighbours pushed off each site. r²SCAN relaxed every atom, from each ideal site, and from six pushes of the guest or a neighbour, shaken and without symmetry. It took the PAW files C, Si and Se, and our own optimiser moved the atoms. Any Bader charges are critic2's, on VASP's grid, and any moments are within the PAW spheres. The plane waves had a cutoff of 500 eV, with Gaussian smearing of 0.01 eV, and energies are taken to zero width. The k-mesh was 2×2×1, shifted off Γ. Each final structure was run with and without spin, unless it had closed shells and a gap of over 0.4 eV, and the lower state kept. HSE06 and PBEsol repeated the main sites as single points on r²SCAN's structures, at 500 and 500 eV. The structures were scaled by 1.001 for PBEsol, which brings the pure host to that functional's own volume. HSE06 began from r²SCAN's spin, at the one k-point (¼, ¼, ¼) and with a coarser grid for the orbitals, and its energies add r²SCAN's change from those to its own mesh and grid. There is no spin–orbit coupling, and no vibration or temperature. Neighbours are listed out to 2.30 Å, or to 1.22 times the nearest one's distance if that is more. The clean fault's and the perfect crystal's values are from smaller cells, with their own meshes and cutoffs.", "known_errors": "No segregation energy has been checked against a measurement. Wider or longer cells moved ten guests' energies by 0.003 eV (3%) on average, and at most by 0.019. A search with about three times the starts, and harder shakes, changed one of 32 cases drawn at random by over 0.01 eV: an interstitial H, by 0.08. None of those guests had a lone pair. Any checks and tests that are quoted were made in another program, our DFT code, on like cells. On 33 cases in semiconductors, the two programs' segregation energies differed on average by 0.005 eV (2%) in r²SCAN and 0.004 (2%) in HSE06, and at most by 0.04 of 1.5 eV.", "doubts": ["Some of these results are doubtful; see the notes after them."], "segregation_energy_on_the_site_nearest_the_fault's_middle_eV": {"r2SCAN": -0.056, "HSE06": -0.085, "PBEsol": 0.266}, "agreement": "The methods disagree on the sign. They span 0.351, or 259% of their mean size.", "sites": [{"height_ang": 0.32, "segregation_energy_eV": {"r2SCAN": -0.056, "HSE06": -0.085, "PBEsol": 0.266}, "r2SCAN": {"without_the_guest": {"stacking": "hexagonal", "neighbours_ang": "3 C at 1.886, 1 C at 1.891"}, "neighbours_ang": "2 C at 1.993, 1 C at 1.999, 1 C at 2.405", "move_off_the_site_ang": 0.05, "bader_charge_e": 0.7, "gap_on_a_mesh_that_misses_the_band_edges_eV": 0.36}}, {"height_ang": -2.21, "segregation_energy_eV": {"r2SCAN": 0.226, "HSE06": 0.212, "PBEsol": 0.551}, "r2SCAN": {"without_the_guest": {"stacking": "hexagonal", "neighbours_ang": "4 C at 1.888"}, "neighbours_ang": "3 C at 2.001, 1 C at 2.418", "move_off_the_site_ang": 0.08, "bader_charge_e": 0.6, "gap_on_a_mesh_that_misses_the_band_edges_eV": 0.24}}, {"height_ang": 2.83, "segregation_energy_eV": {"r2SCAN": 0.066}, "r2SCAN": {"without_the_guest": {"stacking": "cubic", "neighbours_ang": "4 C at 1.885"}, "neighbours_ang": "3 C at 1.976", "move_off_the_site_ang": 0.07, "bader_charge_e": 0.7, "gap_on_a_mesh_that_misses_the_band_edges_eV": 0.2}}, {"height_ang": -4.73, "segregation_energy_eV": {"r2SCAN": 0.11}, "r2SCAN": {"without_the_guest": {"stacking": "cubic", "neighbours_ang": "4 C at 1.885"}, "neighbours_ang": "3 C at 1.946", "move_off_the_site_ang": 0.5, "bader_charge_e": 0.4, "gap_on_a_mesh_that_misses_the_band_edges_eV": 0.82}}, {"height_ang": -12.27, "segregation_energy_eV": {"r2SCAN": 0.009}, "r2SCAN": {"without_the_guest": {"stacking": "cubic", "neighbours_ang": "4 C at 1.885"}, "neighbours_ang": "4 C at 1.941", "move_off_the_site_ang": 0.0, "bader_charge_e": 0.8, "gap_on_a_mesh_that_misses_the_band_edges_eV": 0.0}}, {"height_ang": 12.89, "role": "the reference", "stands_at_eV": 0.0, "r2SCAN": {"without_the_guest": {"stacking": "cubic", "neighbours_ang": "4 C at 1.885"}, "neighbours_ang": "3 C at 1.941, 1 C at 1.944", "move_off_the_site_ang": 0.0, "bader_charge_e": 0.8, "gap_on_a_mesh_that_misses_the_band_edges_eV": 0.0}}], "change_in_the_fault's_energy_for_each_percent_of_those_sites_mJ_per_m2": {"about": "It's an estimate for dilute guests spread at random, with no segregation. One part sums the energies on the 4 atomic planes of Si nearest the fault, and is uncertain by about 0.7, from the reference alone. The other is from the fault's own stress, as each per cent changes the lattice by +0.035%, taken as alike along all axes.", "r2SCAN": 7.1, "its_parts": {"from_the_sites": 6.7, "from_the_lattice": 0.4}}, "relaxation_volume_at_the_reference_from_the_cell's_pressure_r2SCAN_ang3": 2.2, "clean_fault_r2SCAN": {"energy_mJ_per_m2": 17.3, "expansion_along_the_normal_ang": 0.017, "volume_for_each_site_ang3": 10.32}, "perfect_crystal_r2SCAN": {"space_group": "F-43m (216)", "unstrained_cell_to_which_the_indices_refer": {"a_ang": 4.354, "b_ang": 4.354, "c_ang": 4.354, "alpha": 90.0, "beta": 90.0, "gamma": 90.0}, "bulk_modulus_at_fixed_shape_and_sites_GPa": 228, "unstrained_gap_on_its_own_denser_mesh_eV": 1.73}, "structures_r2SCAN": {"about": "The atoms are those nearest the guest, in Å from it, with z along the fault's normal.", "cell_ang": [[9.236, -5.333, 0.0], [0.0, 10.665, 0.0], [0.0, 0.0, 27.668]], "at_a_height_of_0.32_ang": ["Se 0.000 0.000 0.000", "C -1.629 -0.934 -0.667", "C 1.628 -0.936 -0.667", "C -0.001 -0.013 1.999", "C -0.002 2.262 -0.816", "Si -1.562 -2.673 -0.009", "Si 1.560 -2.674 -0.009", "Si 3.099 0.064 -0.015", "Si -0.001 1.842 2.493", "Si -3.101 0.064 -0.015", "Si 1.570 -0.882 2.534", "Si -1.572 -0.882 2.535", "Si 1.545 -0.839 -2.570", "Si -1.547 -0.839 -2.570", "C -0.001 0.079 -3.140", "Si 1.543 2.794 -0.054", "Si -1.546 2.794 -0.054", "Si -0.001 1.928 -2.573"], "at_the_reference": ["Se 0.000 0.000 0.000", "C 0.006 0.004 1.939", "C -0.010 -1.831 -0.646", "C -1.591 0.907 -0.646", "C 1.590 0.918 -0.638", "Si 1.539 0.889 -2.562", "Si 1.577 -2.690 0.020", "Si -1.541 2.711 0.020", "Si -1.576 -0.910 2.535", "Si 1.542 2.716 0.022", "Si 3.123 -0.023 0.022", "Si -1.584 -2.692 0.019", "Si -3.124 -0.026 0.019", "Si -0.007 -1.783 -2.566", "Si -1.548 0.886 -2.566", "Si 1.585 -0.909 2.538", "Si 0.005 1.828 2.538"]}, "notes_on_the_results": {"doubts": ["At some sites the cell has almost no gap, so a level is partly filled, and the guest needn't have the cell's charge.", "The lowest form found isn't the same at every site, so a lower one may have been missed at some."]}, "run_times": ["r²SCAN relaxation of the perfect crystal, in VASP (2 atoms): 102 s on 16 vCPUs (AMD EPYC).", "r²SCAN relaxation of a fault, with single points of it and of the perfect crystal, in VASP (22 atoms): 481 s on 32 vCPUs (AMD EPYC).", "a search of a guest's sites and forms on the learned potential PET-MAD (264 atoms): 256 s on 16 vCPUs (AMD EPYC).", "r²SCAN runs of the wide cell without a guest, in VASP, 2 runs (264 atoms): 513 to 3,918 s each on 32 vCPUs (Intel Xeon).", "r²SCAN relaxation and single point of a guest at one site, in VASP, 42 runs (264 atoms): 2,511 to 13,660 s each on 32 vCPUs (AMD EPYC, Intel Xeon).", "HSE06 single points on r²SCAN's structures, in VASP, 3 runs (264 atoms): 1,964 to 2,509 s each on 32 vCPUs (AMD EPYC).", "PBEsol search for the perfect crystal's volume, in VASP (2 atoms): 15 s on 16 vCPUs (AMD EPYC).", "PBEsol single points on r²SCAN's structures, in VASP, 3 runs (264 atoms): 1,524 to 1,964 s each on 32 vCPUs (AMD EPYC)."]}